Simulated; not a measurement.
{"series": "Diffusion of Mn along interfaces of Rh (fcc)", "what_changes": "the liner or cap", "about": "These values are gathered from the members' own records, and the series may have further members that aren't given here. A pair of members is compared in the methods that have both. The methods disagree on it if two put it in opposite orders, each by more than any stated margin, and it's otherwise too close to tell if one is within that margin. Signs are counted likewise. A percentage is null where the mean size is within the margin. Agreement between methods doesn't show that they're right.", "quantities": [{"quantity": "activation energy in the easiest direction, in eV", "methods_and_checks": ["r²SCAN forms and saddles in the DFT code, from a learned potential's search, with the other methods as single points on those structures, scaled to their own lattices. They're at 0 K, with one defect in a small periodic cell. Each activation energy counts from the lowest state in its own cell, so an interface that binds the mover can have a higher one than the crystal and still carry more. H, B, C, N and O were made to travel only as interstitials. Guests weren't tried inside the liner or cap. This sort missed its lab check, of activation energies along wires' interfaces. Differences between liners or caps were off by 0.39 eV, or 128% of their measured size. Real liners and caps are often amorphous, and ours are crystals."], "members": [{"member": "coincidence interface of Rh(111) with Al-terminated α-Al2O3(0001)", "r²SCAN": 2.64, "PBEsol": 2.79, "RPBE": 2.37}, {"member": "coincidence interface of Rh(111) with N-terminated TiN(111)", "r²SCAN": 2.02, "PBEsol": 2.6, "RPBE": 1.72}, {"member": "coincidence interface of Rh(111) with O-terminated α-quartz SiO2(0001)", "note": "For Mn as an interstitial, or on a site beside an interstitial Rh atom, at the interface: the host can rebuild around it into a structure that is 0.18 eV lower in r²SCAN, at the relaxations' settings. That was set aside, so its forms here are only metastable, and a route through rebuilt ones might have a lower top.", "r²SCAN": 1.73, "PBEsol": 2.21, "RPBE": 2.02}, {"member": "coincidence interface of Rh(111) with Si-terminated 3C-SiC(111)", "r²SCAN": 3.17, "PBEsol": 3.39, "RPBE": 2.9}, {"member": "coincidence interface of Rh(111) with Ta-terminated WC-type TaN(0001)", "r²SCAN": 3.05, "PBEsol": 3.32, "RPBE": 2.81}, {"member": "coincidence interface of Rh(111) with Ti-terminated TiN(111)", "r²SCAN": 3.25, "PBEsol": 3.55, "RPBE": 3.0}, {"member": "coincidence interface of Rh(111) with β-Si3N4(0001)", "r²SCAN": 2.61, "PBEsol": 2.8, "RPBE": 2.44}], "agreement": {"margin": 0.05, "PBEsol against r²SCAN": {"on_each_member's_sign": {"agree": 7, "disagree": 0}, "on_each_pair's_order": {"agree": 20, "disagree": 0, "too_close_to_tell": 1}, "mean_difference": 0.313, "mean_absolute_difference_as_percent_of_the_mean_size": 11.9, "mean_absolute_difference_in_changes_between_members_as_percent_of_their_mean_size": 26.7}, "RPBE against r²SCAN": {"on_each_member's_sign": {"agree": 7, "disagree": 0}, "on_each_pair's_order": {"agree": 19, "disagree": 1, "too_close_to_tell": 1}, "mean_difference": -0.173, "mean_absolute_difference_as_percent_of_the_mean_size": 9.7, "mean_absolute_difference_in_changes_between_members_as_percent_of_their_mean_size": 27.4}}}, {"quantity": "segregation energy of the lowest state, in eV (negative where it's bound)", "methods_and_checks": ["r²SCAN forms and saddles in the DFT code, from a learned potential's search, with the other methods as single points on those structures, scaled to their own lattices. They're at 0 K, with one defect in a small periodic cell. Each activation energy counts from the lowest state in its own cell, so an interface that binds the mover can have a higher one than the crystal and still carry more. H, B, C, N and O were made to travel only as interstitials. Guests weren't tried inside the liner or cap. This sort missed its lab check, of activation energies along wires' interfaces. Differences between liners or caps were off by 0.39 eV, or 128% of their measured size. Real liners and caps are often amorphous, and ours are crystals."], "members": [{"member": "coincidence interface of Rh(111) with Al-terminated α-Al2O3(0001)", "r²SCAN": -0.24, "PBEsol": -0.2, "RPBE": -0.2}, {"member": "coincidence interface of Rh(111) with N-terminated TiN(111)", "r²SCAN": -0.64, "PBEsol": -0.51, "RPBE": -0.51}, {"member": "coincidence interface of Rh(111) with O-terminated α-quartz SiO2(0001)", "note": "For Mn as an interstitial, or on a site beside an interstitial Rh atom, at the interface: the host can rebuild around it into a structure that is 0.18 eV lower in r²SCAN, at the relaxations' settings. That was set aside, so its forms here are only metastable, and a route through rebuilt ones might have a lower top.", "r²SCAN": -1.67, "PBEsol": -1.59, "RPBE": -1.64}, {"member": "coincidence interface of Rh(111) with Si-terminated 3C-SiC(111)", "r²SCAN": -0.18, "PBEsol": -0.06, "RPBE": -0.09}, {"member": "coincidence interface of Rh(111) with Ta-terminated WC-type TaN(0001)", "r²SCAN": -0.03, "PBEsol": 0.03, "RPBE": -0.01}, {"member": "coincidence interface of Rh(111) with Ti-terminated TiN(111)", "r²SCAN": -0.04, "PBEsol": 0.04, "RPBE": -0.01}, {"member": "coincidence interface of Rh(111) with β-Si3N4(0001)", "r²SCAN": -0.41, "PBEsol": -0.26, "RPBE": -0.33}], "agreement": {"margin": 0.05, "PBEsol against r²SCAN": {"on_each_member's_sign": {"agree": 5, "disagree": 0, "too_close_to_tell": 2}, "on_each_pair's_order": {"agree": 20, "disagree": 0, "too_close_to_tell": 1}, "mean_difference": 0.0943, "mean_absolute_difference_as_percent_of_the_mean_size": 20.6, "mean_absolute_difference_in_changes_between_members_as_percent_of_their_mean_size": 8.0}, "RPBE against r²SCAN": {"on_each_member's_sign": {"agree": 5, "disagree": 0, "too_close_to_tell": 2}, "on_each_pair's_order": {"agree": 20, "disagree": 0, "too_close_to_tell": 1}, "mean_difference": 0.06, "mean_absolute_difference_as_percent_of_the_mean_size": 13.1, "mean_absolute_difference_in_changes_between_members_as_percent_of_their_mean_size": 7.9}}}, {"quantity": "activation energy in the easiest direction less the perfect crystal's, in eV", "methods_and_checks": ["r²SCAN forms and saddles in the DFT code, from a learned potential's search, with the other methods as single points on those structures, scaled to their own lattices. They're at 0 K, with one defect in a small periodic cell. Each activation energy counts from the lowest state in its own cell, so an interface that binds the mover can have a higher one than the crystal and still carry more. H, B, C, N and O were made to travel only as interstitials. Guests weren't tried inside the liner or cap. This sort missed its lab check, of activation energies along wires' interfaces. Differences between liners or caps were off by 0.39 eV, or 128% of their measured size. Real liners and caps are often amorphous, and ours are crystals."], "members": [{"member": "coincidence interface of Rh(111) with Al-terminated α-Al2O3(0001)", "r²SCAN": -0.97, "PBEsol": -1.11, "RPBE": -0.97}, {"member": "coincidence interface of Rh(111) with N-terminated TiN(111)", "r²SCAN": -1.6, "PBEsol": -1.31, "RPBE": -1.62}, {"member": "coincidence interface of Rh(111) with O-terminated α-quartz SiO2(0001)", "note": "For Mn as an interstitial, or on a site beside an interstitial Rh atom, at the interface: the host can rebuild around it into a structure that is 0.18 eV lower in r²SCAN, at the relaxations' settings. That was set aside, so its forms here are only metastable, and a route through rebuilt ones might have a lower top.", "r²SCAN": -1.89, "PBEsol": -1.7, "RPBE": -1.32}, {"member": "coincidence interface of Rh(111) with Si-terminated 3C-SiC(111)", "r²SCAN": -0.45, "PBEsol": -0.52, "RPBE": -0.44}, {"member": "coincidence interface of Rh(111) with Ta-terminated WC-type TaN(0001)", "r²SCAN": -0.57, "PBEsol": -0.59, "RPBE": -0.53}, {"member": "coincidence interface of Rh(111) with Ti-terminated TiN(111)", "r²SCAN": -0.37, "PBEsol": -0.36, "RPBE": -0.33}, {"member": "coincidence interface of Rh(111) with β-Si3N4(0001)", "r²SCAN": -1.01, "PBEsol": -1.11, "RPBE": -0.89}], "agreement": {"margin": 0.05, "PBEsol against r²SCAN": {"on_each_member's_sign": {"agree": 7, "disagree": 0}, "on_each_pair's_order": {"agree": 20, "disagree": 0, "too_close_to_tell": 1}, "mean_difference": 0.0229, "mean_absolute_difference_as_percent_of_the_mean_size": 12.0, "mean_absolute_difference_in_changes_between_members_as_percent_of_their_mean_size": 26.7}, "RPBE against r²SCAN": {"on_each_member's_sign": {"agree": 7, "disagree": 0}, "on_each_pair's_order": {"agree": 19, "disagree": 1, "too_close_to_tell": 1}, "mean_difference": 0.109, "mean_absolute_difference_as_percent_of_the_mean_size": 11.7, "mean_absolute_difference_in_changes_between_members_as_percent_of_their_mean_size": 27.9}}}, {"quantity": "activation energy of that mover's dilute flux in the easiest direction less the perfect crystal's, in eV (with the segregation energy counted)", "methods_and_checks": ["r²SCAN forms and saddles in the DFT code, from a learned potential's search, with the other methods as single points on those structures, scaled to their own lattices. They're at 0 K, with one defect in a small periodic cell. Each activation energy counts from the lowest state in its own cell, so an interface that binds the mover can have a higher one than the crystal and still carry more. H, B, C, N and O were made to travel only as interstitials. Guests weren't tried inside the liner or cap. This sort missed its lab check, of activation energies along wires' interfaces. Differences between liners or caps were off by 0.39 eV, or 128% of their measured size. Real liners and caps are often amorphous, and ours are crystals."], "members": [{"member": "coincidence interface of Rh(111) with Al-terminated α-Al2O3(0001)", "r²SCAN": -1.22, "PBEsol": -1.32, "RPBE": -1.17}, {"member": "coincidence interface of Rh(111) with N-terminated TiN(111)", "r²SCAN": -2.24, "PBEsol": -1.83, "RPBE": -2.12}, {"member": "coincidence interface of Rh(111) with O-terminated α-quartz SiO2(0001)", "note": "For Mn as an interstitial, or on a site beside an interstitial Rh atom, at the interface: the host can rebuild around it into a structure that is 0.18 eV lower in r²SCAN, at the relaxations' settings. That was set aside, so its forms here are only metastable, and a route through rebuilt ones might have a lower top.", "r²SCAN": -3.55, "PBEsol": -3.28, "RPBE": -2.96}, {"member": "coincidence interface of Rh(111) with Si-terminated 3C-SiC(111)", "r²SCAN": -0.63, "PBEsol": -0.57, "RPBE": -0.52}, {"member": "coincidence interface of Rh(111) with Ta-terminated WC-type TaN(0001)", "r²SCAN": -0.6, "PBEsol": -0.56, "RPBE": -0.53}, {"member": "coincidence interface of Rh(111) with Ti-terminated TiN(111)", "r²SCAN": -0.41, "PBEsol": -0.33, "RPBE": -0.34}, {"member": "coincidence interface of Rh(111) with β-Si3N4(0001)", "r²SCAN": -1.43, "PBEsol": -1.37, "RPBE": -1.22}], "agreement": {"margin": 0.05, "PBEsol against r²SCAN": {"on_each_member's_sign": {"agree": 7, "disagree": 0}, "on_each_pair's_order": {"agree": 19, "disagree": 0, "too_close_to_tell": 2}, "mean_difference": 0.117, "mean_absolute_difference_as_percent_of_the_mean_size": 10.1, "mean_absolute_difference_in_changes_between_members_as_percent_of_their_mean_size": 14.9}, "RPBE against r²SCAN": {"on_each_member's_sign": {"agree": 7, "disagree": 0}, "on_each_pair's_order": {"agree": 19, "disagree": 0, "too_close_to_tell": 2}, "mean_difference": 0.174, "mean_absolute_difference_as_percent_of_the_mean_size": 12.1, "mean_absolute_difference_in_changes_between_members_as_percent_of_their_mean_size": 14.4}}}]}